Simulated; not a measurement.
{"title": "Diffusion of N through Mo, as an interstitial", "series": ["Light impurities in Mo, between the sites", "N in elemental metals, between the sites"], "method": "Plane-wave PAW DFT in VASP 6.6.1, in a neutral periodic cell of the ideal crystal, of fixed size, with no spin–orbit coupling. The supercells have no spin, though PBEsol tested the guest's main structures for a moment. The learned potentials PET-OMat-S 1.0 and PET-MAD-S 1.6 proposed structures and shaped the optimiser's steps, and give none of the values. r²SCAN relaxed them with quicker settings: a coarse 2×2×2 k-mesh, a smearing of 0.2 eV, a cutoff of 400 eV, and softer PAW datasets, some with fewer semicore shells. Those also gave the guest's force constants, by central differences with the host held still. Its final energies are single points at 500 eV, with the recommended or harder datasets, on a 5×5×5 mesh in the coarse mesh's density (Harris's energy), extrapolated from a smearing of 0.1 eV to none. For those each structure was given any symmetry that it had within 0.1 Å, and stretched to those datasets' lattice, which was relaxed at 800 eV. r²SCAN+rVV10, PBEsol and RPBE gave single points at those structures on the coarse mesh, stretched to each one's own lattice (for r²SCAN+rVV10 only to first order, by the pressure), and take r²SCAN's correction for the mesh and its force constants. Each relaxed its own gases and elements.", "search": "Between them the potentials found 3 forms and tried 28 paths. r²SCAN's runs on those that could matter numbered 2 for single points, 1 for relaxations and 1 for searches for saddles. Each new saddle that converged was followed down to its ends. Twenty random cases were searched again, harder and from another seed but with the same potentials. They gave no path that was over 0.02 eV (1%) lower. The guest may push out a host atom that stays near, but the crystal has no other defect. In a real film, grain boundaries are often much faster than the lattice.", "definitions": "A migration barrier is the highest saddle of the lowest path found on which the guest can travel without end in those directions, over its lowest form. Directions are on the conventional cell's three axes. The diffusivity is a lone interstitial's, from harmonic transition-state theory for each hop found, summed over the crystal's network of them. It counts only the guest's own vibrations, and leaves out the host's, tunnelling, recrossing, expansion, melting and changes of phase. The theory fails where a barrier is under a few kT, and an error of 0.1 eV is 0.75 decades at 400 °C. The activation energy and D₀ are those of the tangent to ln D against 1/kT. The permeability is the interstitials' steady flux times a film's thickness, with 1 bar of each named gas on one side and no guest on the other. It assumes a dilute solution, surfaces in equilibrium with the gases, and that no compound of the guest forms, so under a reactive gas it's only a coefficient, to be scaled down to the guest's real activity. A relaxation volume is the defect's swelling of the crystal at a fixed shape: the rise in the cell's pressure times its volume, over the bulk modulus for an even scaling of the perfect crystal. A free crystal's can differ much where the crystal is anisotropic or its atoms shift under pressure, and a small one even in sign. The strain energy is roughly what the even swelling would release, and hasn't been taken off.", "known_errors": "The main method was set against measurements of B, C, N or O in metals, few of which are the metals of chips: 17 activation energies were off by 11% on average (0.16 eV, at worst 0.59, and 8 too high), and their changes between hosts by 43%, with the right sign in 26 of the 27 large ones; 14 diffusivities were off by 1.3 decades on average (at worst 2.8, and 2 too high). That missed our marks for the diffusivities. Any other quantity here is unchecked. In tests, a still finer mesh moved barriers by up to 0.04 eV (3%) in eight cases, harder datasets at 600 eV by up to 0.01 eV (1%) in six, and a self-consistent density by as much in five. The fine mesh's own correction can be 0.2 eV (about 10%), so the path that the coarse one chose may not be quite the lowest. The cell's size wasn't tested. Relaxation volumes come from the coarse mesh, and were up to 12% off for five interstitials, and probably about 20% for copper's vacancy, though one doubtful test gave 50%. A hop that seemed to lie well under the highest had only one single point, which can miss its top.", "host": {"name": "Mo", "structure": "body-centred cubic", "space_group": "Im-3m (229)", "r²SCAN lattice constants, Å": [3.156, 3.156, 3.156], "r²SCAN bulk modulus, under a uniform stretch with no relaxation, GPa": 270, "supercell": "108 sites, about 13 Å or more from their images"}, "traps": "In r²SCAN, a vacancy binds this guest by 1.98 eV. Such traps lower the effective diffusivity, but not the steady permeation by interstitials.", "values": {"migration barrier in all three dimensions, eV": {"static": {"r²SCAN": 0.82, "r²SCAN+rVV10": 0.85, "PBEsol": 0.87, "RPBE": 0.75}, "with zero-point energies": {"r²SCAN": 0.81, "r²SCAN+rVV10": 0.83, "PBEsol": 0.85, "RPBE": 0.73}}, "agreement": "r²SCAN, r²SCAN+rVV10, PBEsol and RPBE put the lowest static barrier from 0.75 to 0.87 eV, a spread of 15% of r²SCAN's value.", "diffusivity": {"log₁₀ D, with D in m²/s": {"100 °C": {"r²SCAN": -18.0, "r²SCAN+rVV10": -18.3, "PBEsol": -18.6, "RPBE": -16.9}, "400 °C": {"r²SCAN": -13.0, "r²SCAN+rVV10": -13.2, "PBEsol": -13.4, "RPBE": -12.5}, "800 °C": {"r²SCAN": -10.8, "r²SCAN+rVV10": -10.9, "PBEsol": -11.0, "RPBE": -10.4}}, "activation energy at 400 °C, eV": {"r²SCAN": 0.82, "r²SCAN+rVV10": 0.85, "PBEsol": 0.87, "RPBE": 0.74}, "log₁₀ D₀ at 400 °C, with D₀ in m²/s": {"r²SCAN": -6.9, "r²SCAN+rVV10": -6.9, "PBEsol": -6.9, "RPBE": -6.9}}, "log₁₀ of the permeability, in atoms m⁻¹ s⁻¹": {"under N₂": {"100 °C": {"r²SCAN": -1.0, "r²SCAN+rVV10": 0.2, "PBEsol": 2.3, "RPBE": -4.9}, "400 °C": {"r²SCAN": 7.5, "r²SCAN+rVV10": 8.1, "PBEsol": 9.3, "RPBE": 5.3}, "800 °C": {"r²SCAN": 11.5, "r²SCAN+rVV10": 11.9, "PBEsol": 12.6, "RPBE": 10.1}}, "under NH₃ and H₂": {"100 °C": {"r²SCAN": -4.2, "r²SCAN+rVV10": -3.1, "PBEsol": -4.2, "RPBE": -6.0}, "400 °C": {"r²SCAN": 8.3, "r²SCAN+rVV10": 8.8, "PBEsol": 8.2, "RPBE": 7.3}, "800 °C": {"r²SCAN": 14.2, "r²SCAN+rVV10": 14.6, "PBEsol": 14.2, "RPBE": 13.6}}}}, "the lowest form, in r²SCAN": {"form": "The guest lies 1.58 Å from the nearest site, which is one of Mo.", "guest's nearest atoms' distances, Å": {"Mo": [1.94, 1.94, 2.18, 2.18, 2.18, 2.18]}, "guest's Bader charge, e": -1.51, "guest's Bader volume, Å³": 8.3, "quanta of the guest's vibrations, meV": [45, 45, 102], "relaxation volume, Å³": 7.4, "strain energy of the fixed cell, eV": 0.03, "atoms around the guest (x y z from it, Å)": "Mo -1.94 0.00 0.00; Mo 1.94 0.00 0.00; Mo 0.00 -1.54 -1.54; Mo 0.00 1.54 1.54; Mo 0.00 -1.54 1.54; Mo 0.00 1.54 -1.54; Mo 1.60 0.00 3.16; Mo 1.60 -3.16 0.00"}, "the highest saddle for travel in all three dimensions, in r²SCAN": {"on a hop in which": "the guest moves 1.58 Å", "form": "The guest lies 1.76 Å from the nearest site, which is one of Mo.", "guest's nearest atoms' distances, Å": {"Mo": [1.95, 1.95, 1.95, 1.95]}, "guest's Bader charge, e": -1.41, "guest's Bader volume, Å³": 8.5, "quanta of the guest's vibrations across the path, meV": [80, 80], "relaxation volume, Å³": 9.1, "strain energy of the fixed cell, eV": 0.04, "atoms around the guest (x y z from it, Å)": "Mo 0.00 0.82 1.77; Mo -1.77 -0.82 0.00; Mo 0.00 0.82 -1.77; Mo 1.77 -0.82 0.00; Mo 0.00 -2.39 -1.60; Mo 0.00 -2.39 1.60; Mo 1.60 2.39 0.00; Mo -1.60 2.39 0.00"}, "path": {"about": "These hops can be repeated without end, with any steps between forms that differ by under 0.35 Å, which are taken to have no barrier and aren't listed. Energies here are r²SCAN's with the quicker settings, which can be 0.1 eV or more off, over form A, which is the lowest. A form with no energy wasn't fully relaxed in DFT, and its shape may be a learned potential's.", "forms": {"A": {"energy, eV": 0.0, "form": "The guest lies 1.58 Å from the nearest site, which is one of Mo.", "guest's nearest atoms' distances, Å": {"Mo": [1.94, 1.94, 2.18, 2.18, 2.18, 2.18]}}}, "hops": [{"from": "A", "to": "A", "in which": "the guest moves 1.58 Å", "top, eV": 0.82}]}, "run_times": ["a perfect crystal, relaxed in r²SCAN in VASP, 3 runs (1 atoms): 62 to 124 s each on 32 vCPUs (AMD EPYC).", "a perfect crystal, relaxed in PBEsol in VASP, 2 runs (1 atoms): 40 to 48 s each on 32 vCPUs (AMD EPYC).", "a perfect crystal, relaxed in RPBE in VASP, 2 runs (1 atoms): 36 to 49 s each on 32 vCPUs (AMD EPYC).", "a perfect crystal, relaxed in r²SCAN+rVV10 in VASP, 2 runs (1 atoms): 50 to 160 s each on 32 vCPUs (AMD EPYC).", "a reference gas, relaxed in r²SCAN in VASP, with its vibrations, 3 runs (2 to 4 atoms): 197 to 542 s each on 16 vCPUs (AMD EPYC).", "a reference gas, relaxed in PBEsol in VASP, with its vibrations, 3 runs (2 to 4 atoms): 131 to 211 s each on 16 vCPUs (AMD EPYC).", "a reference gas, relaxed in RPBE in VASP, with its vibrations, 3 runs (2 to 4 atoms): 90 to 210 s each on 16 vCPUs (AMD EPYC).", "a reference gas, relaxed in r²SCAN+rVV10 in VASP, with its vibrations, 3 runs (2 to 4 atoms): 550 to 1,448 s each on 16 vCPUs (AMD EPYC).", "single points in r²SCAN and r²SCAN+rVV10 in VASP, with Bader charges by critic2, and r²SCAN's levels on the fine mesh, 3 runs (108 to 109 atoms): 4,080 to 5,588 s each on 32 vCPUs (AMD EPYC, Intel Xeon).", "a PBEsol single point in VASP, on the coarse mesh, 3 runs (108 to 109 atoms): 1,063 to 1,331 s each on 16 vCPUs (AMD EPYC, Intel Xeon).", "a RPBE single point in VASP, on the coarse mesh, 3 runs (108 to 109 atoms): 1,213 to 2,086 s each on 16 vCPUs (AMD EPYC).", "a search for forms and paths with the learned potential PET-OMat-S 1.0, which only proposes structures (109 atoms): 375 s on 8 vCPUs (AMD EPYC).", "a search for forms and paths with the learned potential PET-MAD-S 1.6, which only proposes structures (109 atoms): 481 s on 8 vCPUs (AMD EPYC).", "the choice of the next runs, with any further paths from the learned potential PET-OMat-S 1.0, 3 runs: 2 to 4 s each on 4 vCPUs (AMD EPYC).", "a r²SCAN single point in VASP, to screen a proposed structure, 2 runs (109 atoms): 964 to 2,327 s each on 16 vCPUs (AMD EPYC, Intel Xeon).", "a r²SCAN relaxation in VASP, with the guest's force constants (109 atoms): 5,274 s on 32 vCPUs (Intel Xeon).", "a r²SCAN search for a saddle in VASP, with the guest's force constants and a descent to its ends (109 atoms): 6,707 s on 32 vCPUs (AMD EPYC).", "PBEsol single points in VASP, with and without spin, 2 runs (109 atoms): 4,546 to 5,420 s each on 16 vCPUs (AMD EPYC, Intel Xeon)."]}